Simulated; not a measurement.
{"formula": "BaIr2GaSi", "space_group": "P4/nmm", "property": "plasma frequency and Fermi velocity", "method": {"name": "r²SCAN", "program": "The DFT code and BoltzTraP2 26.3.1", "known_error": "In our tests on 28 metals, its plasma frequencies missed the measured ones by 13% in the median and were mostly too high, most of all in the magnets Fe and FeSn, at 1.7 and 2.6 times the measured."}, "notes": ["BoltzTraP2 interpolated the bands from 115 irreducible k-points. The sums over the Fermi surface are at 300 K, without spin–orbit coupling. The plasma frequency is Drude's, unscreened. All electrons are taken to have one mean free path λ, which isn't calculated. Correlations that make electrons heavier are left out."], "structure": {"origin_choice": 2, "cell": {"a": 4.255, "c": 10.585}, "sites": [["Ba", "2c", 0.25, 0.25, 0.2518], ["Ir", "2a", 0.75, 0.25, 0], ["Ir", "2c", 0.25, 0.25, 0.6383], ["Ga", "2b", 0.75, 0.25, 0.5], ["Si", "2c", 0.25, 0.25, 0.8859]], "relaxed_in": "r²SCAN", "starting_structure": "a guess, made by putting other elements into a known structure and scaling its cell"}, "values": {"plasma_frequency_eV": 3.76, "rms_fermi_velocity_1e5_m_per_s": 5.69, "resistivity_times_mean_free_path_1e-16_ohm_m2": 20.4, "lowest_plasma_frequency_eV": 3.49, "highest_plasma_frequency_eV": 3.89, "resistivity_times_mean_free_path_along_best_axis_1e-16_ohm_m2": 18.7, "resistivity_times_mean_free_path_along_worst_axis_1e-16_ohm_m2": 25.0}, "ground_state": {"method": "r²SCAN", "program": "dft", "energy_above_hull_meV_per_atom": 115, "magnetic_order": "none"}, "notes_on_the_results": {"notes": ["The plasma frequency is 3.89 eV in the ab plane and 3.49 along c, with a root mean square of 3.76. On their own k-mesh, these sums have 0.32 states per eV and atom at the Fermi level.", "The resistivity times λ is 18.7 × 10⁻¹⁶ Ω m² in the ab plane and 25.0 along c, with a harmonic mean of 20.4."]}, "run_times": {"this_property": ["r²SCAN single point with band energies (10 atoms, 256 k-points, bands at 50 k-points): 21 s on 4 vCPUs (AMD EPYC).", "r²SCAN single point with band energies, 2 runs (10 atoms, 256 k-points): 12 s (bands at 115 k-points) and 15 s (bands at 320 k-points) on 16 vCPUs (AMD EPYC).", "BoltzTraP2, band interpolation and Boltzmann transport, 2 runs (10 atoms, 7 bands): 4 s (50 irreducible k-points) and 5 s (115 irreducible k-points) on 4 vCPUs (AMD EPYC).", "Together these used 9.2 vCPU-minutes."]}}